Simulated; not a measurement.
{"property": "binding of a point defect to a dislocation", "host": "Rh", "host_structure": "fcc", "dislocation": "1/2⟨110⟩ 60° dislocation", "burgers_vector": "1/2⟨110⟩, 2.67 Å long", "line": "⟨110⟩", "glide_plane": "{111}", "defect": "Cu in place of Rh", "series": ["Substitutes for Rh, and its vacancy, at the 1/2⟨110⟩ 60° dislocation in Rh, by defect", "Cu in place of Rh at the dislocations of Rh, by dislocation", "Substitutional Cu at the 1/2⟨110⟩ 60° dislocation in fcc elements, by host"], "definition": "The defect's energy in the perfect crystal less that at its best place found at the core, each over the same cell without it, so that a positive value means attraction. The defect is defined by the atoms added and removed, and may take any shape.", "cell": "A periodic cell of 630 atoms, 8.0 Å long along the line, has two straight dislocations of opposite sign. Each lies 24 Å from the nearest other, and the cell was strained to cancel its mean normal stresses across the line, which leaves shear stresses of up to 1.8 GPa. Like dislocations repeat every 41 Å on a glide plane, which makes a split or spread core narrower than a lone one. One dislocation takes the defect.", "method": "Plane-wave PAW DFT in our DFT code, at 0 K, with no vibrations or spin–orbit coupling. Every run has a cutoff of 330 eV (the middle of its fade, and below the program's default for many elements), with our DFT code's larger frozen core for Rh, and Gaussian smearing of 0.25 eV. PBEsol relaxed the structures, at its own lattice. The values in r²SCAN and RPBE are single points on those, scaled to each one's own volume. Each supercell's energy follows our DFT code's search for lower electronic states, magnetic ones included. The reference is a perfect supercell of 243 atoms with the same length along the line. Forces are under 0.02 eV/Å, with the atoms over 11 Å across the line from the defect held, on a 1×1×2 k-mesh that is shifted by a quarter step. Half-shifted meshes of 2×3×8 and 3×3×8 in the two cells, run from the same moments with no new search, change PBEsol's binding by +0.01 eV, which is added to each method's value. They also decide between places within 0.08 eV.", "search": "At the core the learned potential PET-MAD made 42 relaxations, from unlike sites and from random leaps. DFT relaxed 6 structures: the lowest of those and some sites picked for their strain or bonding. The perfect crystal was searched likewise, with 1 in DFT.", "known_errors": "This kind of calculation narrowly missed its check against measurements. r²SCAN gave 9 of 13 bindings within a factor of 1.5 (median error 18%), while H in Al, N in Fe, O in Ta and Ag in Al were 36 to 70% too weak. Differences between like cases had 13 of 16 signs right, but a median error of 53%, where 50% was allowed. That covers only the hosts Al, Fe, Ni, Cu, Ag, Ta and W. In a test with embedded-atom potentials, this cell bound a vacancy 15% more strongly in Al and 26% more strongly in Cu than a cell over twice as wide. In 5 DFT repeats, a line at least half as long again changed the binding by 0.015 eV (3%) on average. In 11 random cases, a search twice as wide and from another seed changed none by over 0.03 eV (3%). On nine bindings in Al, Cu, Mo and W, eight of them in smaller cells, r²SCAN in VASP differed by 0.012 eV (2%) on average, and by at most 0.035 eV (9%). On 27 in Al, Nb and Ta it differed by 0.029 eV (4%) on average, and most for Fe, whose moments differed too: by 0.12 eV (14%) in Ta, and by 0.23 eV in Nb, where our DFT code found no binding. In 58 tests of r²SCAN, PBEsol and RPBE on small cells, these settings gave forces within 0.5% of those at 600 eV with the default cores.", "binding_energy_eV": {"PBEsol": 0.39, "r²SCAN": 0.36, "RPBE": 0.31}, "agreement": "All find attraction. They span 0.08 eV, or 23% of their mean size.", "by_place": {"about": "PBEsol's binding at each unlike place that it relaxed, on the relaxations' mesh, plus the finer meshes' change of the best place's binding. So the other rows can be 0.1 eV off.", "columns": ["x from the core's middle (Å)", "y", "the clean site's volume (% over the crystal's)", "nearest atoms", "binding (eV)"], "rows": [[-2.9, -1.0, -2.5, "11 Rh at 2.51–2.72 Å", 0.39], [-0.7, -0.9, -1.9, "12 Rh at 2.52–3.01 Å", 0.36], [6.0, -0.8, -0.8, "11 Rh at 2.48–2.72 Å", 0.32], [-4.4, -3.1, -3.2, "12 Rh at 2.58–2.73 Å", 0.16], [-2.7, 1.3, 7.3, "12 Rh at 2.56–2.99 Å", 0.15], [3.1, -11.9, -0.2, "12 Rh at 2.65–2.69 Å", 0.03, "between the dislocations"]]}, "structures_in_PBEsol": {"about": "Of the main states. Atoms are given in Å from the guest, with z along the line, and at the core y normal to {111}. The crystal's nearest neighbours are 2.67 Å apart. A Löwdin charge depends on its basis, and suits only a comparison of the two places.", "clean_core": {"atoms_unlike_the_crystal's_by_common_neighbour_analysis_in_2.67_ang_of_line": {"hcp": 7, "other": 3}}, "at_the_core": {"ang_from_the_core's_middle": 3.0, "side": "the extra half-plane's (compressed)", "clean_site's_Voronoi_volume_percent_over_the_crystal's": -2.5, "nearest_atoms": "11 Rh at 2.51–2.72 Å", "ang_off_its_site": 0.02, "host_atoms_that_moved_over_0.3_bonds": 0, "Lowdin_charge_e": 0.55, "moment_added_to_the_cell_muB": 0.0, "atoms": ["Cu 0.00 0.00 0.00", "Rh 2.15 0.04 1.29", "Rh -2.14 0.06 -1.32", "Rh -2.15 0.06 1.34", "Rh 2.15 0.05 -1.35", "Rh 0.17 2.23 -1.24", "Rh 0.72 -2.18 1.23", "Rh -1.50 -2.17 -0.08", "Rh 0.21 2.25 1.42", "Rh -0.01 -0.01 2.69", "Rh 0.00 -0.02 -2.71", "Rh 0.73 -2.19 -1.44", "Rh -2.33 2.31 0.08", "Rh 2.69 2.26 0.10", "Rh 2.95 -2.16 -0.14", "Rh -1.50 -2.16 2.60", "Rh -1.50 -2.16 -2.74"]}, "in_the_perfect_crystal": {"nearest_atoms": "12 Rh at 2.67 Å", "ang_off_its_site": 0.0, "host_atoms_that_moved_over_0.3_bonds": 0, "Lowdin_charge_e": 0.55, "moment_added_to_the_cell_muB": 0.0, "atoms": ["Cu 0.00 0.00 0.00", "Rh -0.77 2.18 -1.33", "Rh -0.77 2.18 1.33", "Rh 0.77 -2.18 1.33", "Rh 0.77 -2.18 -1.33", "Rh 2.31 0.00 -1.33", "Rh -2.31 0.00 1.33", "Rh -2.31 0.00 -1.33", "Rh 2.31 0.00 1.33", "Rh 0.00 0.00 2.67", "Rh 0.00 0.00 -2.67", "Rh 1.54 2.18 0.00", "Rh -1.54 -2.18 0.00", "Rh -3.08 2.18 0.00", "Rh 3.08 -2.18 0.00", "Rh 1.54 2.18 -2.67", "Rh -1.54 -2.18 2.67", "Rh 1.54 2.18 2.67", "Rh -1.54 -2.18 -2.67"]}}, "run_times": ["PBEsol relaxation of the host alone in the dipole's cell, with a search for lower electronic states, in our DFT code (630 atoms): 153 s on one H200.", "a search of a defect's sites and shapes, with the learned potential PET-MAD, 2 runs (243 to 630 atoms): 96 to 124 s each on 16 vCPUs (AMD EPYC, Intel Xeon).", "PBEsol relaxation of the defect in the dipole's cell, with a search for lower electronic states, in our DFT code, 6 runs (630 atoms): 134 to 149 s each on one H200.", "PBEsol single point of the host alone in the dipole's cell, on a finer mesh, in our DFT code (630 atoms): 138 s on one H200.", "PBEsol single point of the defect in the dipole's cell, on a finer mesh, in our DFT code, 3 runs (630 atoms): 126 to 131 s each on one H200.", "r²SCAN single point of the defect in the dipole's cell, with a search for lower electronic states, in our DFT code (630 atoms): 244 s on one H200.", "r²SCAN single point of the host alone in the dipole's cell, with a search for lower electronic states, in our DFT code (630 atoms): 235 s on one H200.", "RPBE single point of the defect in the dipole's cell, with a search for lower electronic states, in our DFT code (630 atoms): 147 s on one H200.", "RPBE single point of the host alone in the dipole's cell, with a search for lower electronic states, in our DFT code (630 atoms): 135 s on one H200.", "PBEsol relaxation of the host alone in the perfect supercell, with a search for lower electronic states, in our DFT code (243 atoms): 627 s on 16 vCPUs (AMD EPYC).", "PBEsol relaxation of the defect in the perfect supercell, with a search for lower electronic states, in our DFT code (243 atoms): 705 s on 16 vCPUs (AMD EPYC).", "PBEsol single point of the host alone in the perfect supercell, on a finer mesh, in our DFT code (243 atoms): 26 s on one H100.", "PBEsol single point of the defect in the perfect supercell, on a finer mesh, in our DFT code (243 atoms): 26 s on one H200.", "r²SCAN single point of the defect in the perfect supercell, with a search for lower electronic states, in our DFT code (243 atoms): 1,117 s on 16 vCPUs (AMD EPYC).", "r²SCAN single point of the host alone in the perfect supercell, with a search for lower electronic states, in our DFT code (243 atoms): 1,103 s on 16 vCPUs (AMD EPYC).", "RPBE single point of the defect in the perfect supercell, with a search for lower electronic states, in our DFT code (243 atoms): 537 s on 16 vCPUs (AMD EPYC).", "RPBE single point of the host alone in the perfect supercell, with a search for lower electronic states, in our DFT code (243 atoms): 514 s on 16 vCPUs (AMD EPYC)."]}